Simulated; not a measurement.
{"reaction": "Rh(MeCp)(chd) + CH3CH2OH → Rh(CH3CH2O)(chd) + MeCpH", "what": "Protolysis in the gas: the CH3CH2O of CH3CH2OH takes the place of MeCp on Rh, and that leaves with its H.", "abbreviations": {"MeCpH": "1-methylcyclopentadiene, C6H8", "MeCp": "methylcyclopentadienyl, C6H7", "chd": "1,3-cyclohexadiene, C6H8"}, "about": "One reaction of two uncharged molecules in the gas. The first is a precursor for atomic layer or chemical vapour deposition, a fragment of one or the product of its earlier exchanges, and the other a co-reactant, etchant, by-product or radical that it may meet. Such reactions run where doses overlap, and are only analogues of those on a surface. The reaction was listed by rule, so the same pair may react faster in another way, and its molecules may never have been made. Each is taken as a monomer, though some, such as BH3 and many of Al's, dimerise. Formulas show which atoms are joined, and no multiple bonds.", "method": {"program": "PySCF 2.15.1, in Gaussian basis sets with density fitting. Elements beyond Kr have scalar-relativistic core potentials, and lighter ones no relativity.", "search": "The learned potential OrbMol-v2 searched each molecule's shapes, conformers and spins. It sought the path from random guesses with the bonds half made, and by drawing the free molecules together, and followed each saddle down on both sides. Isomers of one complex are taken to interconvert freely.", "structures": "The lowest few forms of each molecule and the lowest path's saddles were relaxed in ωB97X-D3(BJ), in def2-TZVP with def2-SVP on C and H. So were that path's intermediates, and the reactants' complex and the deepest one where the potential binds them by over 34 kJ/mol, in one whole spin. That functional also gave the harmonic vibrations (by finite differences), the dipoles, the Mayer bond orders and the Hirshfeld charges, whose free atoms are spherical, spin-restricted Hartree–Fock ones.", "energies": "Single points on those structures in def2-TZVPD, with no counterpoise correction. ωB97M-V is the main method, and each molecule has the spin that is lowest in it. Open shells are unrestricted, and so is a singlet saddle, pair's complex or molecule with a partly filled d shell, where ωB97X-D3(BJ) finds that lower. Those states were tested for stability only in that functional, from which the others start. The d⁰ molecules of Cr, Ru and Os were tested too, unless a doubt says otherwise, but are taken as open shells only where all four functionals prefer that by 8 kJ/mol or more, since exact exchange favours it. Other singlet molecules are restricted and untested. r²SCAN has no exact exchange, and usually puts barriers too low. Spin–orbit coupling is left out, but for the levels of free O, OH and halogen atoms, which are from separate first-order PBE0 runs in our DFT code.", "thermal_terms": "Ideal gases at 1 bar, of rigid rotors with unscaled harmonic vibrations, each in one conformer. The entropy of modes under about 100 cm⁻¹ is damped by Grimme's formula. All the methods share these terms.", "rates": "Transition-state theory from the free reactants over each saddle, with Eckart's tunnelling. That is in series with their meeting, as hard spheres 5 Å across, and with the products' parting, by detailed balance with such a meeting (or for a single product, with its falling apart at kT/h). They're forward rates, in the limit of high pressure, with any complex in a steady state. An error of 10 kJ/mol changes one eightfold at 300 °C. The shared entropies' error can be tenfold too, and isn't in the spread."}, "known_errors": ["Against measurements on small molecules, ωB97M-V missed three of our five marks. Its reaction enthalpies are off by 7 kJ/mol on average (8%) in 27 cases with no transition metal, which passed, and by 20 (24%) in 14 with one, which missed. Its 16 rates of abstraction are off threefold on average, which passed. Its 12 other rates are off twentyfold, and their changes between like cases by 106%, which missed. The worst are its only two of transition metals: Ti(NMe2)4 with NH3 is ten million times too slow, for no known reason, and Fe(CO)4 with H2, which changes spin, 20,000 times too fast. Its 20 activation energies are off by 7 kJ/mol (42%), which missed. In that order CCSD(T), which lacks that Ti case, is off by 6%, 16%, elevenfold, eightfold and 21%. Four more cases have no calculated rate. Nearly all the rates are of silanes and germanes, and none is of Mo, W, Ru, Rh or Ir, nor of an exchange between centres, a silylation, an addition to an oxo or a transfer of O.", "In 47 random cases with a rate, most of them small, a separate search from other random starts gave one over ten times higher in 1 (2%), by 300,000 times, and over ten times lower in 2.", "DFT refines only the potential's lowest saddle for a stage, unless that fails. "], "molecules": {"Rh(MeCp)(chd)": {"spin": "singlet", "reacting_bonds": ["Rh–C 2.20 Å, order 0.40; summed over that group's 5 donor atoms, 1.85"], "charges_e": ["Rh +0.33"], "dipole_D": 0.48, "symmetry_number": 1}, "CH3CH2OH": {"spin": "singlet", "reacting_bonds": ["H–O 0.96 Å, order 0.98"], "dipole_D": 1.66, "symmetry_number": 1}, "Rh(CH3CH2O)(chd)": {"spin": "singlet", "reacting_bonds": ["Rh–O 1.89 Å, order 0.70"], "charges_e": ["Rh +0.36"], "dipole_D": 2.69, "symmetry_number": 1}, "MeCpH": {"spin": "singlet", "reacting_bonds": ["H–C 1.11 Å, order 0.92"], "dipole_D": 0.74, "symmetry_number": 1}}, "reaction_enthalpy_at_298_K_kJ_mol": {"ωB97M-V": 175.6, "PW6B95-D3(BJ)": 170.1, "PBE0-D3(BJ)": 169.6, "r²SCAN-D4": 153.4, "range": "22.2 kJ/mol, 13% of their mean size", "signs": "agree"}, "of_which_zero_point_kJ_mol": -2.6, "reaction_entropy_at_298_K_J_mol_K": 20.4, "ωB97M-V_reaction_free_energy_at_1_bar_kJ_mol": {"100 °C": 168.2, "200 °C": 166.6, "300 °C": 165.2, "400 °C": 163.8}, "paths": [{"whole_spin": "singlet", "tries": 208, "path": "The lowest found. A lower one may exist.", "stages": [{"saddle_between": "the reactants' complex and the products' complex, by descents on the potential, whose saddle is like this one", "imaginary_mode_cm-1": "1144i", "enthalpy_over_the_free_reactants_at_298_K_kJ_mol": {"ωB97M-V": 130.7, "PW6B95-D3(BJ)": 135.3, "PBE0-D3(BJ)": 120.3, "r²SCAN-D4": 100.1, "range": "35.2 kJ/mol, 29% of their mean size", "signs": "agree"}, "of_which_zero_point_kJ_mol": -10.9, "entropy_at_298_K_J_mol_K": -173.0, "parting": ["Rh–C 2.34 Å, order 0.37; summed over that group's 5 donor atoms, 0.78", "H–O 1.31 Å, order 0.33"], "forming": ["Rh–O 2.04 Å, order 0.40", "H–C 1.31 Å, order 0.57"], "charge_on_the_first_reactants_atoms_e": 0.11, "structure_Å": "Rh 0.00 0.00 0.00; C 0.74 -4.63 -0.07; H -0.08 -4.62 -0.81; H 1.53 -5.28 -0.48; H 0.36 -5.08 0.85; C 1.26 -3.24 0.17; C 1.87 -2.40 -0.87; H 2.47 -2.81 -1.68; C 2.19 -1.14 -0.21; H 2.82 -0.35 -0.63; C 1.69 -1.19 1.10; H 1.92 -0.47 1.89; C 1.11 -2.50 1.31; H 0.62 -2.82 2.23; C -0.29 1.29 1.60; H -0.10 0.94 2.62; C -1.54 1.03 0.95; H -2.32 0.44 1.45; C -1.59 1.36 -0.42; H -2.45 0.99 -0.99; C -0.95 2.65 -0.94; H -0.88 2.60 -2.03; H -1.62 3.50 -0.71; C 0.44 2.85 -0.31; H 1.22 2.78 -1.08; H 0.54 3.86 0.14; C 0.73 1.80 0.74; H 1.75 1.80 1.14; C 0.35 -0.02 -3.47; H 1.31 -0.56 -3.55; H 0.05 0.29 -4.48; H 0.52 0.88 -2.86; C -0.71 -0.90 -2.83; H -0.87 -1.81 -3.45; H -1.68 -0.37 -2.80; O -0.36 -1.31 -1.53; H 0.74 -2.00 -1.41"}], "lowest_complexes_found": [{"what": "the products' complex", "enthalpy_over_the_free_reactants_at_298_K_kJ_mol": {"ωB97M-V": 90.5, "PW6B95-D3(BJ)": 94.6, "PBE0-D3(BJ)": 88.9, "r²SCAN-D4": 65.8, "range": "28.8 kJ/mol, 34% of their mean size", "signs": "agree"}, "entropy_at_298_K_J_mol_K": -173.3, "parting": ["Rh–C 2.23 Å, order 0.47; summed over that group's 5 donor atoms, 0.99", "H–O 4.47 Å, order 0.00"], "forming": ["Rh–O 1.96 Å, order 0.62", "H–C 1.10 Å, order 0.92"], "charge_on_the_first_reactants_atoms_e": 0.29}]}], "rates": {"°C": [100, 200, 300, 400], "log10_rate_constant_cm3_per_molecule_and_s": {"ωB97M-V": [-34.0, -30.0, -27.4, -25.6], "PW6B95-D3(BJ)": [-34.5, -30.5, -27.8, -25.9], "PBE0-D3(BJ)": [-32.7, -28.8, -26.4, -24.7], "r²SCAN-D4": [-30.1, -26.6, -24.6, -23.2], "range": [4.4, 3.9, 3.2, 2.7]}, "ωB97M-V_log10_chance_per_collision": [-24.5, -20.6, -18.0, -16.2], "ωB97M-V_limited_at_300_°C_by": "a saddle", "ωB97M-V_tunnelling_factor_at_the_highest_saddle": [1.0, 1.0, 1.0, 1.0]}, "run_times": ["search over shapes, conformers and spins, with the learned potential OrbMol-v2 (28 atoms): 198 s on 16 vCPUs (AMD EPYC).", "ωB97X-D3(BJ) relaxations and vibrations, and single points in four functionals, in PySCF, 2 runs (23 to 28 atoms): 4,555 to 5,480 s each on 8 vCPUs (AMD EPYC, Intel Xeon).", "search over shapes, conformers and spins, with the learned potential OrbMol-v2, 3 runs (9 to 23 atoms): 20 to 79 s each on 4 vCPUs (AMD EPYC, Intel Xeon).", "ωB97X-D3(BJ) relaxations and vibrations, and single points in four functionals, in PySCF, 2 runs (9 to 14 atoms): 112 to 354 s each on 4 vCPUs (AMD EPYC, Intel Xeon).", "search for a reaction's path, with the learned potential OrbMol-v2, 2 runs (37 atoms): 2,238 to 4,204 s each on 16 vCPUs (AMD EPYC).", "ωB97X-D3(BJ) saddle search and vibrations, and single points in four functionals, in PySCF (37 atoms): 7,947 s on 16 vCPUs (AMD EPYC).", "ωB97X-D3(BJ) relaxation of a complex, its vibrations, and single points in four functionals, in PySCF (37 atoms): 7,315 s on 16 vCPUs (AMD EPYC)."]}